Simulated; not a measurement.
{"series": "Pairs of an interstitial N with a defect on a site of C in 4H-SiC, at the charge 0", "what_changes": "the partner", "about": "These values are gathered from the members' own records, and the series may have further members that aren't given here. A pair of members is compared in the methods that have both. The methods disagree on it if two put it in opposite orders, each by more than any stated margin, and it's otherwise too close to tell if one is within that margin. Signs are counted likewise. A percentage is null where the mean size is within the margin. Agreement between methods doesn't show that they're right.", "quantities": [{"quantity": "the relaxation volume, in Å³", "methods_and_checks": ["Plane-wave PAW DFT, from supercells' stresses, with each method on its own lattice. Against measurements, and as a share of their mean size, HSE06 missed the volumes of 12 dopants in Si, Ge, GaAs and diamond by 20% on average, the pressure shifts of 16 levels in Si, Ge, GaAs and InP by 19%, and the traceless dipoles of 6 defects in Si and diamond by 26%, with every clear sign right. Most of those levels' shifts are largely the band's own. No other host was checked, and so no oxide or nitride."], "members": [{"member": "Cl on a site of C", "HSE06": 16.2, "DD-r²SCAN": 16.5, "r²SCAN": 16.9}, {"member": "N on a site of C", "HSE06": 9.0, "DD-r²SCAN": 9.0, "r²SCAN": 9.2}, {"member": "P on a site of C", "note": "At the charge +2 the two parts aren't bonded to each other, but lie on opposite sides of one Si. At the charge +1 the two parts aren't bonded to each other, but lie on opposite sides of one Si. At the charge 0 the two parts aren't bonded to each other, but lie on opposite sides of one Si.", "HSE06": 21.6, "DD-r²SCAN": 21.8, "r²SCAN": 22.1}, {"member": "Si on a site of C", "note": "At the charge -1 the two parts aren't bonded to each other, but lie on opposite sides of one Si.", "HSE06": 26.5, "DD-r²SCAN": 26.8, "r²SCAN": 27.0}], "agreement": {"margin": 0.7, "all methods": {"on_each_member's_sign": {"agree": 4, "disagree": 0}, "on_each_pair's_order": {"agree": 6, "disagree": 0}}, "DD-r²SCAN against HSE06": {"on_each_member's_sign": {"agree": 4, "disagree": 0}, "on_each_pair's_order": {"agree": 6, "disagree": 0}, "mean_difference": 0.2, "mean_absolute_difference_as_percent_of_the_mean_size": 1.1, "mean_absolute_difference_in_changes_between_members_as_percent_of_their_mean_size": 1.7}, "r²SCAN against HSE06": {"on_each_member's_sign": {"agree": 4, "disagree": 0}, "on_each_pair's_order": {"agree": 6, "disagree": 0}, "mean_difference": 0.475, "mean_absolute_difference_as_percent_of_the_mean_size": 2.6, "mean_absolute_difference_in_changes_between_members_as_percent_of_their_mean_size": 2.6}}}]}